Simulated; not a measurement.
{"film": "amorphous In–Ga oxide (In:Ga = 2:1)", "defect": "an oxygen vacancy", "series": "Oxygen vacancies in amorphous In–Ga oxide (In:Ga = 2:1), from site to site", "method": "Plane-wave PAW DFT in our DFT code, at the one k-point (¼, ¼, ¼) and at the film's own fixed lattice. r²SCAN found the structures, with the middle of a smooth cutoff at 330 eV in the searches and then at 540 eV. HSE06, DD-PBE0 and HISS are single points at those structures, at 510 eV. DD-PBE0 has 1/ε∞ = 0.259 of exact exchange, by the film's calculated ε∞, and HISS is a double range-separated hybrid. An even number of electrons was relaxed without spin, and then tested for a lower magnetic state in r²SCAN, but in the hybrids only at saddles with a narrow gap. \"HSE06, relaxed\" is no single point, but has each structure converged again in HSE06. At each charge DFT relaxed starting structures about the site, and for a full shell that stayed there a learned potential proposed more. The lowest form at the site was taken, which needn't be the lowest in the cell. Where hops were searched, it then settled, step by step, into any lower minimum that it reaches with its electrons kept, either over less than 0.2 eV or, if that minimum is no hop away, by a way no higher than its lowest hop. Values are for the settled form unless they say otherwise. A vacancy lies at that O site of the perfect film which is left over when all O are matched to those by the least movement, so it can move while trapped electrons stay on some of the same metals. An ionised one often settles at another site, and its main level then includes that move. Annealing, which wasn't done, would let an ionised one find lower sites and the glass close up further about it, and so raise its levels. A hop moves an O or H by over 1.5 Å to another site, or changes what an H is bonded to. It keeps any trapped electrons at every minimum and saddle on its way, and in r²SCAN has a barrier back of at least 0.15 eV. Its barrier is r²SCAN's highest saddle over the start, with no zero-point energy or correction for images. Where it has several, those within 0.1 eV of that one were tested too, and some lower ones, as where its prefactor is large. Its rate adds the waiting time over any of them that lengthens the wait by a quarter or more in some method. An untested one may still be the slowest. A rate is along that one way, and counts no time in any minimum but the start. A hop's end may fall further. A single hop may be undone, so these aren't the activation energies of diffusion. Climbing-image nudged elastic bands (NEBs) ran towards the likeliest neighbouring minima. A saddle was sought at each hump, and any that converged was relaxed down both sides, until saddles, or NEBs with no hump, joined the two ends, or a few rounds had run. The lowest hops found are given, with each sort of end in turn. Rates are from harmonic transition-state theory with quantum modes and no thermal expansion, times Skodje and Truhlar's tunnelling factor for a parabolic barrier. A prefactor is one saddle's rate divided by exp(−barrier/kT), so it includes the zero-point energy, which the barrier leaves out. Every method's rate has r²SCAN's prefactor, in which any other mode within 15 cm⁻¹ of zero counts as 15. The modes are the whole cell's, at the lower cutoff. Structures and charges are r²SCAN's. In, Ga and Zn count as bonded to O within 2.65, 2.35 and 2.5 Å, and to H within 2.45, 2.2 and 2.25. A bond to O is broken or made if it passes that by 0.15 Å on both sides. Coordinates are in Å from the O, the vacant site, the H or the middle of two H.", "film's_making": "The film is modelled by 8 cubic, periodic and stoichiometric cells of 180 atoms, with no surface and no hydrogen of their own. A learned potential cooled each from a melt, at 10 K/ps from 1,900 to 700 K, at no pressure. r²SCAN relaxed the cells to zero pressure, though a cube keeps a shear stress of about 1 GPa, and aged them: it put a vacancy (neutral, and +2) or a proton at each O, or a hydride beside each metal atom, relaxed, undid that and relaxed again, and kept any form that was over 0.04 eV lower with no O–O or metal–metal bond. A wider search can still find lower ones. A sputtered or ALD film isn't made so, and its structure may differ.", "known_errors": "At 34 sites r²SCAN's search was repeated with twice the effort and another seed. Of their 50 lowest barriers, 37 stayed within 0.05 eV. The rest moved by a median of 24%, and three several-fold, mostly as the defect began in another form. At the full cutoff and with opposite finite differences, 12 hops' r²SCAN prefactors moved by 0.08 of a decade (root mean square; 20%), but the harmonic approximation itself wasn't tested. Converged again in cells eight times as large, in r²SCAN at the lower cutoff, 61 barriers moved by 0.10 eV (root mean square; 12% of their mean), and most where the defect rearranges the film widely. Nine more had saddles whose filled level lay over r²SCAN's conduction edge or within 0.3 eV of it, and at least four of those ionised. Even with their electrons kept at the defect, the nine fell by 25% on average (17% in HSE06 at those structures), and two by over 75%. At the same structures, 31 r²SCAN barriers differed in VASP by 0.05 eV (root mean square; 6%). Against the RPA at the same structures, 36 barriers of defects with H were on average 12% lower in r²SCAN, and 7 to 8% in HSE06 and DD-PBE0, while HISS's scattered by 12%. For 24 of bare vacancies, the root mean square difference was 5% in HSE06 and DD-PBE0, 10% in r²SCAN and 14% in HISS. ", "lab_check": "We found no measured barrier or rate that is known to be this defect's, so these values are unchecked. Models of films' anneals and transistors' drift that were built on like calculations have missed their tests against measurements.", "cell": {"atoms": "In48 Ga24 O108", "side_Å": 13.21, "film's_density_g/cm³": 6.44}, "site": "cell 7, site 147 (In2Ga), an O that was chosen at random, apart from its cell's others", "charges": [{"charge": "+2", "start": {"vacant_O_site_in_the_perfect_film,_which_isn't_the_chosen_one": {"its_metals_(and_how_many_O_each_has)": "Ga at 1.89 Å (5 O), In at 2.15 Å (6 O), In at 2.18 Å (6 O)", "Bader_charge_e": -1.32, "electron's_potential_energy_over_the_mean_at_O_eV": 0.41}}, "search": "27 relaxations at neighbouring places, 57 NEBs and 50 saddles", "hops": [{"hop": "the vacancy moves", "saddles_on_the_way": 2, "film's_change": {"furthest_move": "O by 2.07 Å", "move_over_0.5_Å": "17 O, 2 In and 1 Ga", "bonds_broken": "11 In–O and 3 Ga–O", "bonds_made": "9 In–O and 4 Ga–O"}, "saddle": {"its_unstable_mode_moves_most": "O", "moving_O's_metals": "Ga at 1.78 Å (4 O), Ga at 1.94 Å (5 O), In at 2.29 Å (5 O)", "atoms_within_3.5_Å_of_the_moving_O_xyz": "O 0.00 0.00 0.00; Ga 1.22 -0.04 1.29; Ga -1.31 -0.51 -1.33; In 1.49 0.46 -1.68; O -0.49 1.10 -2.20; O 0.00 -1.85 -1.95; O 2.59 0.74 0.33; O -2.84 -0.27 -0.33; In -0.72 2.73 -0.84; O 1.18 -1.66 2.33; O -1.54 -2.64 0.66; O 1.11 0.96 2.85; In -2.76 -1.00 1.71; In -0.03 -3.40 -0.57", "imaginary_wavenumber_cm⁻¹": 56}, "end": {"metals_about_the_emptied_site": "InGa2"}, "end_over_the_start_eV": {"r²SCAN": 0.53, "HSE06": 0.48, "DD-PBE0": 0.48, "HISS": 0.55, "HSE06, relaxed": 0.47}, "barrier_eV": {"r²SCAN": 0.78, "HSE06": 0.74, "DD-PBE0": 0.75, "HISS": 0.79, "HSE06, relaxed": 0.74}, "barrier's_range_across_methods": {"eV": 0.05, "percent_of_their_mean": 7}, "zero-point_change_eV": -0.01, "rates": {"100 °C": {"prefactor_THz": 14.0, "log10_of_the_rate_per_second": {"r²SCAN": 2.7, "HSE06": 3.1, "DD-PBE0": 3.0, "HISS": 2.4, "HSE06, relaxed": 3.1}, "range_in_decades": 0.7}, "250 °C": {"prefactor_THz": 15.0, "log10_of_the_rate_per_second": {"r²SCAN": 5.7, "HSE06": 6.0, "DD-PBE0": 6.0, "HISS": 5.5, "HSE06, relaxed": 6.0}, "range_in_decades": 0.5}, "400 °C": {"prefactor_THz": 15.0, "log10_of_the_rate_per_second": {"r²SCAN": 7.4, "HSE06": 7.6, "DD-PBE0": 7.6, "HISS": 7.2, "HSE06, relaxed": 7.6}, "range_in_decades": 0.4}}}, {"hop": "the vacancy moves", "saddles_on_the_way": 2, "film's_change": {"furthest_move": "O by 2.38 Å", "move_over_0.5_Å": "15 O, 3 In and 2 Ga", "bonds_broken": "7 In–O and 3 Ga–O", "bonds_made": "9 In–O and 3 Ga–O"}, "saddle": {"its_unstable_mode_moves_most": "O", "moving_O's_metals": "Ga at 1.91 Å (5 O), In at 2.06 Å (5 O), In at 2.13 Å (6 O)", "atoms_within_3.5_Å_of_the_moving_O_xyz": "O 0.00 0.00 0.00; Ga -1.32 0.49 -1.30; In 0.64 1.70 0.97; In 0.63 -1.99 -0.45; O 0.07 1.44 -2.18; O -1.20 -1.33 -1.97; Ga -0.57 -1.00 2.43; O 0.73 0.31 2.72; O -2.34 1.58 -0.15; O 0.25 -2.39 1.57; O 2.60 -1.35 0.29; In 2.09 0.51 -2.05; O 1.37 -1.47 -2.39; O -2.18 -0.16 2.23; O 2.68 1.55 1.20; O -0.87 2.47 2.18; Ga -2.60 1.59 1.68", "imaginary_wavenumber_cm⁻¹": 86}, "end": {"metals_about_the_emptied_site": "InGa2"}, "end_over_the_start_eV": {"r²SCAN": 0.78, "HSE06": 0.93, "DD-PBE0": 0.95, "HISS": 1.25, "HSE06, relaxed": 0.91}, "barrier_eV": {"r²SCAN": 0.99, "HSE06": 1.06, "DD-PBE0": 1.07, "HISS": 1.26, "HSE06, relaxed": 1.05}, "barrier's_range_across_methods": {"eV": 0.28, "percent_of_their_mean": 25}, "zero-point_change_eV": -0.04, "rates": {"100 °C": {"prefactor_THz": 22.0, "log10_of_the_rate_per_second": {"r²SCAN": 0.0, "HSE06": -0.9, "DD-PBE0": -1.1, "HISS": -3.7, "HSE06, relaxed": -0.9}, "range_in_decades": 3.7}, "250 °C": {"prefactor_THz": 19.0, "log10_of_the_rate_per_second": {"r²SCAN": 3.8, "HSE06": 3.1, "DD-PBE0": 3.0, "HISS": 1.1, "HSE06, relaxed": 3.1}, "range_in_decades": 2.7}, "400 °C": {"prefactor_THz": 17.0, "log10_of_the_rate_per_second": {"r²SCAN": 5.9, "HSE06": 5.3, "DD-PBE0": 5.2, "HISS": 3.8, "HSE06, relaxed": 5.4}, "range_in_decades": 2.1}}, "notes": ["In HISS there is little or no barrier back, so the end wouldn't last."]}, {"hop": "the vacancy moves", "saddles_on_the_way": 2, "film's_change": {"furthest_move": "O by 2.29 Å", "move_over_0.5_Å": "10 O and 2 In", "bonds_broken": "9 In–O", "bonds_made": "7 In–O and 1 Ga–O"}, "saddle": {"its_unstable_mode_moves_most": "O", "moving_O's_metals": "Ga at 1.91 Å (5 O), In at 2.10 Å (5 O), In at 2.26 Å (6 O), In at 2.52 Å (6 O)", "atoms_within_3.5_Å_of_the_moving_O_xyz": "O 0.00 0.00 0.00; Ga 1.19 0.99 1.12; In -0.92 -1.88 -0.14; In 1.74 -0.54 -1.34; O 1.47 1.84 -0.71; In -1.92 0.95 1.32; O -1.94 -1.23 1.53; O 0.19 0.15 -2.76; O -0.15 2.00 1.91; In -0.31 2.12 -1.90; O 1.72 -0.35 2.29; O 0.86 -2.45 -1.26; O -2.01 -1.48 -1.83; O -3.28 1.05 -0.20", "imaginary_wavenumber_cm⁻¹": 33}, "end": {"metals_about_the_emptied_site": "In3Ga"}, "end_over_the_start_eV": {"r²SCAN": 0.75, "HSE06": 0.84, "DD-PBE0": 0.86, "HISS": 1.18, "HSE06, relaxed": 0.82}, "barrier_eV": {"r²SCAN": 1.13, "HSE06": 1.3, "DD-PBE0": 1.34, "HISS": 1.7, "HSE06, relaxed": 1.29}, "barrier's_range_across_methods": {"eV": 0.57, "percent_of_their_mean": 43}, "zero-point_change_eV": -0.1, "other_saddles_that_slow_it": [{"over_r²SCAN's_highest_eV": {"r²SCAN": -0.07, "HSE06": -0.06, "DD-PBE0": -0.07, "HISS": -0.11}, "imaginary_wavenumber_cm⁻¹": 100, "zero-point_change_eV": -0.09, "prefactor_THz": {"100 °C": 280.0, "250 °C": 190.0, "400 °C": 160.0}}], "rates": {"100 °C": {"prefactor_THz": 1800.0, "log10_of_the_rate_per_second": {"r²SCAN": -0.2, "HSE06": -2.6, "DD-PBE0": -3.0, "HISS": -7.8, "HSE06, relaxed": -2.4}, "range_in_decades": 7.6}, "250 °C": {"prefactor_THz": 1200.0, "log10_of_the_rate_per_second": {"r²SCAN": 3.8, "HSE06": 2.1, "DD-PBE0": 1.8, "HISS": -1.5, "HSE06, relaxed": 2.3}, "range_in_decades": 5.4}, "400 °C": {"prefactor_THz": 950.0, "log10_of_the_rate_per_second": {"r²SCAN": 6.1, "HSE06": 4.8, "DD-PBE0": 4.5, "HISS": 1.9, "HSE06, relaxed": 4.9}, "range_in_decades": 4.2}}, "notes": ["Its rates count the other saddle given too, while the barrier and the prefactor beside them are those of r²SCAN's highest alone. A height over it is from single points at both saddles, as the search left them, with spin tested only at a narrow gap. Relaxed HSE06 takes HSE06's."]}]}, {"charge": "0", "start": {"vacant_O_site_in_the_perfect_film": {"its_metals_(and_how_many_O_each_has)": "Ga at 1.83 Å (4 O), In at 2.08 Å (6 O), In at 2.20 Å (6 O)", "Bader_charge_e": -1.3, "electron's_potential_energy_over_the_mean_at_O_eV": 0.18}, "trapped_electrons": {"of_the_highest_filled_level": "Ga with 3 O has 21% (and gains 0.65 e), In with 5 O has 16% (and gains 0.50 e)", "closest_of_those_metals": "Ga–In at 2.72 Å, against 3.20 in the perfect film"}}, "search": "12 relaxations at neighbouring places, 13 NEBs and 17 saddles", "ionising": "It can give electrons to the conduction band. In r²SCAN the lowest such way found has its top 0.26 eV over the start. That is only an upper bound, and has no rate, since the band lies well over its true edge at this k-point.", "hops": "None with a converged saddle and its electrons trapped all the way was found within about 3.5 eV, which doesn't show that there is none."}], "note_on_the_runs": "A run of rough relaxations has up to four, with the time of all and the steps of the longest.", "run_times": ["rough r²SCAN relaxations of a search, in our DFT code, 14 runs (179 atoms): 103 to 647 s each on 8 vCPUs (AMD EPYC).", "rough r²SCAN bands, with their saddles and descents, in our DFT code, 70 runs (179 atoms): 140 to 1,810 s each on 8 vCPUs (AMD EPYC, Intel Xeon).", "r²SCAN saddle search and single point, in our DFT code, 4 runs (179 atoms): 317 to 1,044 s each on 8 vCPUs (AMD EPYC, Intel Xeon).", "single points in HSE06, DD-PBE0, HISS, with the search for lower states, in our DFT code, 6 runs (179 atoms): 42 to 48 s each on one H100.", "HSE06 saddle search and single point, in our DFT code, 3 runs (179 atoms): 32 to 44 s each on one H100.", "r²SCAN relaxation and single point, in our DFT code, 3 runs (179 atoms): 267 to 700 s each on 8 vCPUs (AMD EPYC, Intel Xeon).", "HSE06 relaxation and single point, in our DFT code, 3 runs (179 atoms): 23 to 34 s each on one H100.", "the whole cell's rough r²SCAN force constants, by finite differences, in our DFT code, 5 runs (179 atoms): 206 to 254 s each on one H100.", "single points in r²SCAN, HSE06, DD-PBE0, HISS, with the search for lower states, in our DFT code, 2 runs (179 atoms): 49 to 77 s each on one H100."]}